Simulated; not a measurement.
{"formula": "K2Cu2VTe4", "space_group": "C222", "property": "magnetic ground state among collinear orders", "method": {"name": "r²SCAN+rVV10", "program": "dft", "known_error": "On metals of V to Ni other than oxides and halides in our tests, it told rightly whether a magnet has a net moment or is an antiferromagnet in 82 of 96, made strong magnets' net moments 14% too large on average, and gave moments to 13 of 22 that have no magnetic order. Its competing phases and elements may have used any of our builds. Put on one zero, their energies agreed within 0.13 meV per atom in nine of ten, but about one magnetic run in fifty ended in another state."}, "notes": ["The moments are spins alone, and a site's is that within a sphere whose radius is about 0.4 of its atom's shortest bond.", "A label such as Cu1 counts that element's sites, in the structure's order.", "The values with spin–orbit coupling rest on a further run, with no atom moved and the spins started along c. All the others leave it out.", "The polarisation is averaged over about 0.1 eV.", "r²SCAN+rVV10 can give a metal moments that are too large, or that the real one lacks, and can choose the wrong order."], "caution": "Some of these results are doubtful; see the notes after them.", "structure": {"cell": {"a": 6.044, "b": 13.968, "c": 6.06}, "sites": [["K", "4k", 0.25, 0.25, 0.2486], ["Cu", "2a", 0, 0, 0], ["Cu", "2c", 0.5, 0, 0.5], ["V", "2b", 0, 0.5, 0], ["Te", "8l", 0.2493, 0.3957, 0.7511]], "relaxed_in": "r²SCAN+rVV10", "starting_structure": "a guess, made by putting other elements into another crystal's structure, and relaxing or resizing it with learned potentials"}, "values": {"magnetic_order": "ferromagnetic", "kind_of_order_is_decided_in_this_method": true, "net_moment_μB_per_formula_unit": 1.0, "magnetisation_T": 0.046, "site_moments_μB": {"Cu1": -0.06, "Cu2": -0.06, "V": 1.43, "Te": -0.06}, "spin_polarisation_at_fermi_level_percent": 100, "whole_band_gap_of_the_insulating_spin_eV": 1.15, "with_spin_orbit": {"sizes_of_spin_moments_μB": {"V": 1.44}, "net_spin_moment_μB_per_formula_unit": 1.02}, "without_it_on_the_same_k_points": {"sizes_of_spin_moments_μB": {"V": 1.43}, "net_spin_moment_μB_per_formula_unit": 1.0}, "list_of_orders": [{"order": "parallel spins", "energy_meV_per_magnetic_atom": 0}, {"order": "spins opposed in none of the V–V pairs at 6.04 Å, none at 6.06 Å and half at 7.61 Å", "energy_meV_per_magnetic_atom": 4.2}, {"order": "spins opposed in none of the V–V pairs at 6.04 Å, none at 6.06 Å and all at 7.61 Å", "energy_meV_per_magnetic_atom": 10.4}, {"order": "spins opposed in none of the V–V pairs at 6.04 Å, all at 6.06 Å and none at 7.61 Å", "energy_meV_per_magnetic_atom": 33}, {"order": "spins opposed in all of the V–V pairs at 6.04 Å, none at 6.06 Å and half at 7.61 Å", "energy_meV_per_magnetic_atom": 46}]}, "ground_state": {"method": "r²SCAN+rVV10", "program": "dft", "energy_above_hull_meV_per_atom": 0}, "notes_on_the_results": {"notes": ["By their coarse meshes of k-points, the list's energies can be several meV off.", "This is the lowest state found from eight collinear starts. The list's distances and energies, per V, are from rougher runs with fewer k-points, on the structure relaxed from parallel spins. With the full k-points, and relaxed only where that promised a gain, the best other state of short period (spins opposed in none of the pairs at 6.04 Å, none at 6.06 Å and all at 7.61 Å) lies 11.0 meV per V higher. An order that turns over less often, as with two layers up and two down, or unevenly, as with one spin in four, lies closer to parallel spins, at +4.5 meV per V with the full k-points, but isn't counted as the best other state. The list leaves out further states, from +48 up.", "It is a half-metal, with its gap in the minority spin."]}}